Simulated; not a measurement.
{"series": "Adsorption of water and the alcohols, ROH, on TiN(111), with a full layer of O in the places of the next N, beyond DFT", "what_changes": "the group R", "about": "These values are gathered from the members' own records, and the series may have further members that aren't given here. A pair of members is compared in the methods that have both. The methods disagree on it if two put it in opposite orders, each by more than any stated margin, and it's otherwise too close to tell if one is within that margin. Signs are counted likewise. A percentage is null where the mean size is within the margin. Agreement between methods doesn't show that they're right.", "quantities": [{"quantity": "adsorption energy, in eV", "methods_and_checks": ["Plane-wave PAW DFT, with one adsorbate in a periodic slab's cell. A learned potential proposed the poses, r²SCAN+rVV10 relaxed the best, and the other functionals took its lowest structure, which they relaxed again on metals and left as it was elsewhere, so another form may be lower in them. Each value is for the lowest structure found in which the adsorbate stays whole, counted from the clean slab and the free adsorbate, and is negative for binding. A member that reacted in every start, or in effect in its lowest structure, is missing. Reactions weren't searched for and no barrier was calculated, so a member with no remark on a lower product may be only metastable too. Members can also differ in their cell, as each one's coverage shows, and unlike surfaces in their slab's thickness and in how fully they're ended. The methods beyond DFT are single points on r²SCAN+rVV10's structures. The RPA takes the whole slab and PBEsol's orbitals, and rSE adds renormalised single excitations. A CCSD(T)-corrected value is RPA+rSE's on the slab, or failing that r²SCAN+rVV10's, plus CCSD(T)'s difference from it on a capped cluster."], "members": [{"member": "H2O", "note": "1.1 per nm²; O bonded to the surface's Ti at 2.30 Å; in r²SCAN+rVV10 its class is unchecked against measurements; its own record has a doubt; in RPA its class is unchecked against measurements", "RPA": -0.13, "r²SCAN+rVV10": -0.28, "rev-vdW-DF2": -0.18, "vdW-DF2": -0.65, "RPBE": 0.08}, {"member": "EtOH", "note": "1.1 per nm²; O bonded to the surface's Ti at 2.18 Å; in r²SCAN+rVV10 its class is unchecked against measurements; its own record has a doubt; in RPA its class is unchecked against measurements", "RPA": -0.39, "r²SCAN+rVV10": -0.54, "rev-vdW-DF2": -0.42, "vdW-DF2": -1.06}], "agreement": {"margin": 0.05, "all methods": {"on_each_member's_sign": {"agree": 1, "disagree": 1}, "on_each_pair's_order": {"agree": 1, "disagree": 0}}, "r²SCAN+rVV10 against RPA": {"on_each_member's_sign": {"agree": 2, "disagree": 0}, "on_each_pair's_order": {"agree": 1, "disagree": 0}, "mean_difference": -0.15, "mean_absolute_difference_as_percent_of_the_mean_size": 57.7, "mean_absolute_difference_in_changes_between_members_as_percent_of_their_mean_size": 0.0}, "rev-vdW-DF2 against RPA": {"on_each_member's_sign": {"agree": 2, "disagree": 0}, "on_each_pair's_order": {"agree": 1, "disagree": 0}, "mean_difference": -0.04, "mean_absolute_difference_as_percent_of_the_mean_size": 15.4, "mean_absolute_difference_in_changes_between_members_as_percent_of_their_mean_size": 7.7}, "vdW-DF2 against RPA": {"on_each_member's_sign": {"agree": 2, "disagree": 0}, "on_each_pair's_order": {"agree": 1, "disagree": 0}, "mean_difference": -0.595, "mean_absolute_difference_as_percent_of_the_mean_size": 228.8, "mean_absolute_difference_in_changes_between_members_as_percent_of_their_mean_size": 57.7}}}]}